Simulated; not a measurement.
{"formula": "AcPa9O20", "space_group": "P-1", "property": "Bader charges", "method": {"name": "r²SCAN, with Bader's analysis of the density", "program": "our DFT code", "known_error": "In our tests on over 100 crystals, our DFT code's and VASP's mean charges of an element differed by 0.01 e in the median, and by about 0.3 e at most, in perchlorates, where our DFT code's match a calculation with all the electrons."}, "notes": ["Sites are numbered by element in the order of the structure's list, and are given only where an element's atoms differ by 0.05 e or more.", "A Bader charge is not an oxidation state: in a salt it's usually smaller, and in an alloy it also counts how the atoms share the space.", "Our own script averages the atoms' charges, and gives any maximum of the density on a bond between two like atoms of a non-metal or metalloid to those atoms.", "Electrons between the atoms, as in an electride, count as an atom's unless the density has a maximum there.", "The values leave out spin–orbit coupling.", "The remaining notes are on the crystal's structure and ground state.", "Few compounds of Pa have been made, so a missing competing phase is likelier than usual.", "A partly filled 5f shell has several states in r²SCAN, and a calculation can end in one that is up to 0.1 eV per atom above the lowest, with another gap and another ranking of the magnetic orders.", "r²SCAN can give a metal moments that are too large, or that the real one lacks, and can choose the wrong order."], "caution": "The crystal's structure or ground state is in some doubt; see the notes after the results.", "values": {"mean_charges_e": {"Ac": 2.25, "Pa": 2.73, "O": -1.34}, "charges_of_unlike_sites_e": {"Pa1": 2.72, "Pa2": 2.71, "Pa3": 2.73, "Pa4": 2.71, "Pa5": 2.77}, "mean_basin_volumes_Å3": {"Ac": 19.8, "Pa": 16.4, "O": 12.6}}, "structure": {"cell": {"a": 6.76, "b": 7.792, "c": 8.722, "alpha": 103.16, "beta": 97.48, "gamma": 106.6}, "sites": [["Ac", "1a", 0, 0, 0], ["Pa", "1c", 0, 0.5, 0], ["Pa", "2i", 0.2018, 0.401, 0.4018], ["Pa", "2i", 0.2016, 0.9007, 0.4028], ["Pa", "2i", 0.399, 0.7991, 0.7989], ["Pa", "2i", 0.4017, 0.3017, 0.8008], ["O", "2i", 0.0508, 0.24, 0.8415], ["O", "2i", 0.0529, 0.7052, 0.8381], ["O", "2i", 0.1471, 0.1742, 0.5494], ["O", "2i", 0.15, 0.6737, 0.5421], ["O", "2i", 0.2623, 0.6274, 0.2495], ["O", "2i", 0.2684, 0.1336, 0.2647], ["O", "2i", 0.3549, 0.5744, 0.9514], ["O", "2i", 0.3673, 0.0808, 0.9431], ["O", "2i", 0.4423, 0.5196, 0.6489], ["O", "2i", 0.4442, 0.026, 0.6451]], "relaxed_in": "r²SCAN", "starting_structure": "a guess, made by putting other elements into another crystal's structure, and relaxing or resizing it with learned potentials"}, "ground_state": {"method": "r²SCAN", "program": "our DFT code", "energy_above_hull_meV_per_atom": 0, "magnetic_order": "ferromagnetic", "kind_of_order_is_decided_in_this_method": false}, "notes_on_the_results": {"notes": ["The remaining notes are on the crystal's structure and ground state.", "The ground state's moments on protactinium are the spins alone, without the orbital moments that spin–orbit coupling brings. The real moments on protactinium, and their order, may be quite different, or they may vanish.", "The magnetic order is undecided, since the lowest states are too close to rank with confidence.", "The gap depends on the order: in r²SCAN and on the same k-points, another state, with opposed spins and no net moment, has a gap of 0.20 eV.", "r²SCAN puts the filled 5f levels of protactinium too high and the empty ones too low, which can close a gap, and then makes its magnetic order unreliable. Such salts are usually insulators, so the real crystal may well have a gap.", "Spin–orbit coupling takes the ground state's density of states at the Fermi level from 0.18 to 0.85 per eV per atom. So large a change may come from a sharp peak, and is then unreliable.", "Spin–orbit coupling takes the ground state's largest spin moment from 0.72 to 0.37 μB."]}, "run_times": {"this_property": ["Our DFT code, r²SCAN single point with Bader charges (30 atoms, 480 k-points, spin-polarised): 35 min on 16 vCPUs (Intel Xeon)."]}}